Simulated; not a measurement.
{"formula": "Ru2OF5", "space_group": "P3_121", "property": "a calculation that gave no result", "of": {"calculation": "a fit to the energies of spin orders", "settings": {"transition": "Curie"}}, "method": {"name": "a fit to the energies of spin orders, for the crystal as relaxed in r²SCAN", "program": "The DFT code for the ground state"}, "notes": ["The remaining notes are on the crystal's structure and ground state.", "r²SCAN can choose the wrong magnetic order, or give one to a crystal that really has none."], "caution": "The crystal's structure or ground state is in some doubt; see the notes after the results.", "structure": {"cell": {"a": 4.938, "c": 13.73}, "sites": [["Ru", "6c", 0.0181, 0.3255, 0.921], ["O", "3a", 0.9439, 0, "1/3"], ["F", "3b", 0.6938, 0, "5/6"], ["F", "6c", 0.0025, 0.6522, 0.4976], ["F", "6c", 0.3091, 0.6524, 0.3307]], "relaxed_in": "r²SCAN", "starting_structure": "a guess, made by putting other elements into another crystal's structure, and relaxing or resizing it with learned potentials"}, "ground_state": {"method": "r²SCAN", "program": "dft", "energy_above_hull_meV_per_atom": 0, "magnetic_order": "ferrimagnetic"}, "notes_on_the_results": {"notes": ["Like atoms have unlike moments in this crystal, so its orders don't differ by their spins' directions alone.", "The remaining notes are on the crystal's structure and ground state.", "In its magnetic order, a distortion shifts atoms by up to 0.02 Å, which is averaged out in the structure that is given.", "Without a U, the gap in r²SCAN of a compound with moments on an open d shell can be several times too narrow.", "The ground state leaves out spin–orbit coupling, which is strong on Ru, and can change or remove the moments, and with them the order and any gap."]}}